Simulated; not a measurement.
{"material": "Pnma MoO₃(100) on P-3m1 SrMg₂N₂(0001)", "family": "junctions of semiconductors and insulators", "design": {"substrate": "SrMg2N2", "film": "MoO3", "fit": 1}, "method": "One abrupt interface between two stoichiometric slabs in vacuum, at 0 K, with the film strained to the substrate. Indices are on the axes of each space group's standard setting. Each crystal was relaxed beforehand in r²SCAN+rVV10 in VASP. The learned potential PET-MAD ranked its faces and endings, and with D3 chose the arrangement, and but for magnetic metals and some other magnets set the film's thinning and inner displacements and each slab's far face, which DFT holds as they are. r²SCAN+rVV10 in our DFT code (PAW, 480 eV, dipole correction) relaxed up to 6 Å on each side of the interface, and the same atoms of each slab alone, for up to three pairs of endings. The values are those of the pair with the highest work of separation less the cost of its two cuts, which is the potential's less what the bare slabs gain in DFT. Band edges are those of the unstrained bulk crystals in HSE06, plus any spin–orbit shift from r²SCAN in VASP, lined up by the atoms' potentials in each slab's middle, and followed to the interface along any field there.", "check_against_measurements": {"summary": "The valence offsets were compared with published measurements on 103 pairs, whatever face was measured, and the conduction offsets on 40, many of them derived from measured gaps. They were 0.91 and 0.93 eV off (root mean square). Half of the valence offsets were within 0.38 eV, but 19 missed by over 1 eV, and the worst by 3.9 eV. Sorted afterwards, those with a face that is said to be made neutral by a partly filled plane, or with a warning of a field, did no better than predicting no change, and those with a gap of over 6 eV were about 1.2 eV off. The work and the dipole are unchecked. About a fifth of the library was added after this comparison: most of its magnets, ordered alloys and semimetals, every crystal of over 24 atoms, and those with Pr, Nd or a noble gas.", "properties": {"valence offset": {"bar": "missed, with a mean error in a change of 0.92 eV, against a bar of 0.35 and 1.76 for predicting no change", "least_change_taken_as_resolved": "0.95 eV"}, "conduction offset": {"bar": "missed, with a mean error in a change of 0.70 eV, against a bar of 0.35 and 1.42 for predicting no change", "least_change_taken_as_resolved": "0.95 eV"}}}, "warnings": ["Nothing tests how far the two crystals would react in time, or whether this interface could be grown. Other faces, endings or oxygen contents can give very different values."], "caution": "Some of these results are doubtful; see the notes after them.", "substrate": {"formula": "SrMg2N2", "space_group": "P-3m1", "lattice_lengths_A": [3.603, 3.603, 6.334], "face": "(0001)", "cells_in_the_ending": 1, "outer_planes_before_relaxing": "Mg, N at 0.6 Å, Sr at 2.3 Å", "on_the_relaxed_bare_face": "each element's outermost atom lies at a depth of 0.0 Å for Mg, 0.6 Å for N and 2.3 Å for Sr", "hse06_gap_eV": 2.95, "r2scan_rvv10_gap_without_spin_orbit_coupling_eV": 2.42, "spin_orbit_coupling_included": true, "bare_ionisation_energy_eV": 3.93, "bare_electron_affinity_eV": 0.99}, "film": {"formula": "MoO3", "space_group": "Pnma", "lattice_lengths_A": [13.616, 3.687, 3.901], "face": "(100)", "cells_in_the_ending": 1, "outer_planes_before_relaxing": "O, MoO at 1.8 Å, O at 2.2 Å", "on_the_relaxed_bare_face": "each element's outermost atom lies at a depth of 0.0 Å for O and 1.7 Å for Mo", "note": "The lattice lengths are the unstrained crystal's, and the bare levels the strained film's.", "hse06_gap_eV": 3.2, "r2scan_rvv10_gap_without_spin_orbit_coupling_eV": 2.25, "spin_orbit_coupling_included": true, "bare_ionisation_energy_eV": 9.54, "bare_electron_affinity_eV": 6.34}, "fit": "5 cells of MoO₃(100) on 6 of SrMg₂N₂(0001), with [010] along [11-20], in 67.4 Å² and 210 atoms; the film is strained by −2.3% and −4.0% in the plane and +4.1% along its normal", "values": {"valence_offset_eV": -2.06, "conduction_offset_eV": -1.8, "work_of_separation_J_per_m2": 1.24, "shortest_distance_across_A": 2.0, "interface_dipole_eV": 3.55, "alignment": "staggered (type II), with the lower conduction edge in MoO₃ and the higher valence edge in SrMg₂N₂"}, "standard_errors": {}, "definitions": {"valence_offset_eV": "The film's valence edge less the substrate's.", "conduction_offset_eV": "The film's conduction edge less the substrate's.", "work_of_separation_J_per_m2": "The energy to part the interface into two relaxed slabs, with the film still strained.", "shortest_distance_across_A": "The shortest distance between an atom of the substrate and one of the film.", "interface_dipole_eV": "How far joining raises the film's levels against the substrate's, from where a common vacuum level puts them."}, "search": ["the learned potential PET-MAD, with D3's dispersion, relaxed 32 placings, and has a work of separation of 1.41 J/m² for this one", "SrMg₂N₂ ends, before relaxing and in one cell of its face, in Mg, N at 0.6 Å, Sr at 2.3 Å", "MoO₃ ends, before relaxing and in one cell of its face, in O, MoO at 1.8 Å, O at 2.2 Å"], "other_endings": [], "bonding": "shortest distance across 2.00 Å (O–Mg, the film's atom first); contacts within 1.17 times their covalent radii and 0.7 Å of both atoms' shortest: O–Mg 7.4 per nm² at 2.00–2.11 Å", "structure": {"cell_A": [[3.603, 0.0, 0.0], [0.0, 18.72, 0.0], [0.0, 0.0, 53.76]], "symbols": "Mg N Sr N Mg Mg N Sr N Mg Mg N Sr N Mg Mg N Sr N Mg Mg N Sr N Mg Mg N Sr N Mg Mg N Sr N Mg Mg N Sr N Mg Mg N Sr N Mg Mg N Sr N Mg Mg N Sr N Mg Mg N Sr N Mg Mg N Sr N Mg Mg N Sr N Mg Mg N Sr N Mg Mg N Sr N Mg Mg N Sr N Mg Mg N Sr N Mg O Mo O O O O Mo O O Mo O O O O Mo O O Mo O O O O Mo O O Mo O O O O Mo O O Mo O O O O Mo O O Mo O O O O Mo O O Mo O O O O Mo O O Mo O O O O Mo O O Mo O O O O Mo O O Mo O O O O Mo O O Mo O O O O Mo O O Mo O O O O Mo O O Mo O O O O Mo O O Mo O O O O Mo O O Mo O O O O Mo O", "substrate_atoms": 90, "positions_from_the_learned_potential_A": [[1.8, 1.04, 6.82], [3.6, 2.08, 7.4], [0.01, 0.01, 9.17], [1.8, 1.04, 10.96], [-0.0, 2.08, 11.51], [1.8, 1.04, 13.17], [-0.0, 2.08, 13.73], [0.0, 0.0, 15.51], [1.8, 1.04, 17.29], [-0.0, 2.08, 17.85], [1.8, 1.04, 19.57], [0.0, 2.08, 20.05], [0.01, 0.01, 21.99], [1.84, 1.04, 23.59], [0.07, 2.12, 24.4], [3.6, 4.16, 6.82], [1.8, 5.2, 7.4], [1.81, 3.13, 9.17], [0.0, 4.16, 10.96], [1.8, 5.2, 11.51], [3.6, 4.16, 13.17], [1.8, 5.2, 13.73], [1.8, 3.12, 15.51], [3.6, 4.16, 17.29], [1.8, 5.2, 17.85], [0.0, 4.15, 19.56], [1.8, 5.2, 20.03], [1.81, 3.13, 22.0], [3.58, 4.21, 23.58], [1.74, 5.29, 24.36], [1.8, 7.28, 6.82], [3.6, 8.32, 7.4], [0.01, 6.25, 9.17], [1.8, 7.28, 10.96], [-0.0, 8.32, 11.51], [1.8, 7.28, 13.17], [-0.0, 8.32, 13.73], [-0.0, 6.24, 15.51], [1.8, 7.28, 17.29], [-0.0, 8.32, 17.85], [1.8, 7.27, 19.53], [3.6, 8.32, 20.01], [3.59, 6.24, 21.93], [1.81, 7.33, 23.51], [0.02, 8.37, 24.21], [3.6, 10.4, 6.82], [1.8, 11.44, 7.4], [1.81, 9.37, 9.17], [0.0, 10.4, 10.96], [1.8, 11.44, 11.51], [3.6, 10.4, 13.17], [1.8, 11.44, 13.73], [1.8, 9.36, 15.51], [3.6, 10.4, 17.29], [1.8, 11.44, 17.85], [3.6, 10.4, 19.51], [1.8, 11.43, 20.0], [1.79, 9.36, 21.83], [3.57, 10.38, 23.44], [1.76, 11.34, 24.25], [1.8, 13.52, 6.82], [3.6, 14.56, 7.4], [0.01, 12.49, 9.17], [1.8, 13.52, 10.96], [-0.0, 14.56, 11.51], [1.8, 13.52, 13.17], [-0.0, 14.56, 13.73], [-0.0, 12.48, 15.51], [1.8, 13.52, 17.29], [-0.0, 14.56, 17.85], [1.8, 13.52, 19.54], [3.6, 14.56, 20.01], [0.01, 12.46, 21.89], [1.83, 13.46, 23.46], [0.03, 14.49, 24.24], [3.6, 16.64, 6.82], [1.8, 17.68, 7.4], [1.81, 15.61, 9.17], [0.0, 16.64, 10.96], [1.8, 17.68, 11.51], [3.6, 16.64, 13.17], [1.8, 17.68, 13.73], [1.8, 15.6, 15.51], [3.6, 16.64, 17.29], [1.8, 17.68, 17.85], [3.6, 16.65, 19.55], [1.8, 17.68, 20.03], [1.8, 15.59, 21.92], [3.59, 16.6, 23.54], [1.78, 17.64, 24.34], [2.83, 13.77, 46.94], [2.83, 13.69, 45.28], [2.83, 11.94, 44.97], [1.03, 13.9, 44.68], [2.83, 10.1, 42.76], [1.03, 12.06, 42.49], [1.04, 10.33, 42.18], [1.04, 10.25, 40.51], [2.84, 12.12, 39.83], [2.84, 12.2, 38.16], [2.84, 10.19, 37.86], [1.04, 11.97, 37.58], [2.84, 12.01, 35.67], [1.04, 13.79, 35.4], [1.04, 11.78, 35.09], [1.04, 11.85, 33.42], [2.84, 13.72, 32.75], [2.8, 13.64, 31.1], [2.84, 11.88, 30.75], [1.0, 13.82, 30.51], [2.93, 10.07, 28.42], [1.04, 11.99, 28.05], [1.22, 10.16, 27.81], [1.39, 10.27, 26.08], [2.83, 10.02, 46.94], [2.83, 9.95, 45.28], [2.83, 8.2, 44.97], [1.03, 10.16, 44.68], [2.83, 6.36, 42.76], [1.03, 8.32, 42.49], [1.04, 6.58, 42.18], [1.04, 6.51, 40.51], [2.84, 8.38, 39.83], [2.84, 8.46, 38.16], [2.84, 6.44, 37.86], [1.04, 8.22, 37.58], [2.84, 8.26, 35.67], [1.04, 10.05, 35.4], [1.04, 8.03, 35.09], [1.04, 8.1, 33.42], [2.84, 9.97, 32.75], [2.87, 9.92, 31.09], [2.86, 8.15, 30.75], [1.07, 10.06, 30.44], [2.86, 6.38, 28.46], [1.08, 8.25, 27.85], [1.06, 6.37, 27.91], [1.12, 6.08, 26.2], [2.83, 6.28, 46.94], [2.83, 6.2, 45.28], [2.83, 4.45, 44.97], [1.03, 6.41, 44.68], [2.83, 2.61, 42.76], [1.03, 4.58, 42.49], [1.04, 2.84, 42.18], [1.04, 2.76, 40.51], [2.84, 4.63, 39.83], [2.84, 4.71, 38.16], [2.84, 2.7, 37.86], [1.04, 4.48, 37.58], [2.84, 4.52, 35.67], [1.04, 6.3, 35.4], [1.04, 4.29, 35.09], [1.04, 4.36, 33.42], [2.84, 6.23, 32.75], [2.85, 6.18, 31.09], [2.83, 4.41, 30.76], [1.05, 6.35, 30.41], [2.77, 2.56, 28.61], [1.03, 4.47, 28.27], [0.92, 2.67, 28.06], [0.8, 2.58, 26.33], [2.83, 2.53, 46.94], [2.83, 2.46, 45.28], [2.83, 0.71, 44.97], [1.03, 2.67, 44.68], [2.83, 17.59, 42.76], [1.03, 0.83, 42.49], [1.04, 17.81, 42.18], [1.04, 17.74, 40.51], [2.84, 0.89, 39.83], [2.84, 0.97, 38.16], [2.84, 17.67, 37.86], [1.04, 0.73, 37.58], [2.84, 0.77, 35.67], [1.04, 2.56, 35.4], [1.04, 0.54, 35.09], [1.04, 0.61, 33.42], [2.84, 2.49, 32.75], [2.81, 2.42, 31.09], [2.84, 0.66, 30.77], [1.01, 2.59, 30.44], [2.91, 17.52, 28.61], [1.03, 0.72, 28.28], [1.17, 17.66, 28.04], [1.3, 17.65, 26.32], [2.83, 17.51, 46.94], [2.83, 17.43, 45.28], [2.83, 15.69, 44.97], [1.03, 17.65, 44.68], [2.83, 13.84, 42.76], [1.03, 15.81, 42.49], [1.04, 14.07, 42.18], [1.04, 13.99, 40.51], [2.84, 15.87, 39.83], [2.84, 15.94, 38.16], [2.84, 13.93, 37.86], [1.04, 15.71, 37.58], [2.84, 15.75, 35.67], [1.04, 17.53, 35.4], [1.04, 15.52, 35.09], [1.04, 15.59, 33.42], [2.84, 17.46, 32.75], [2.87, 17.39, 31.09], [2.84, 15.63, 30.77], [1.06, 17.56, 30.44], [2.73, 13.8, 28.5], [1.03, 15.69, 28.16], [0.81, 13.91, 27.86], [0.59, 13.95, 26.15]], "relaxed_positions_A": [[1.8, 1.04, 6.82], [3.6, 2.08, 7.4], [0.01, 0.01, 9.17], [1.8, 1.04, 10.96], [0.0, 2.08, 11.51], [1.8, 1.04, 13.17], [0.0, 2.08, 13.73], [0.0, 0.0, 15.51], [1.8, 1.04, 17.29], [0.0, 2.08, 17.85], [1.8, 1.04, 19.55], [0.0, 2.08, 20.06], [0.02, -0.0, 21.95], [1.85, 1.04, 23.58], [0.07, 2.14, 24.41], [3.6, 4.16, 6.82], [1.8, 5.2, 7.4], [1.81, 3.13, 9.17], [0.0, 4.16, 10.96], [1.8, 5.2, 11.51], [3.6, 4.16, 13.17], [1.8, 5.2, 13.73], [1.8, 3.12, 15.51], [3.6, 4.16, 17.29], [1.8, 5.2, 17.85], [0.0, 4.16, 19.54], [1.8, 5.2, 20.05], [1.81, 3.13, 21.95], [3.56, 4.21, 23.58], [1.73, 5.3, 24.38], [1.8, 7.28, 6.82], [3.6, 8.32, 7.4], [0.01, 6.25, 9.17], [1.8, 7.28, 10.96], [0.0, 8.32, 11.51], [1.8, 7.28, 13.17], [0.0, 8.32, 13.73], [0.0, 6.24, 15.51], [1.8, 7.28, 17.29], [0.0, 8.32, 17.85], [1.8, 7.27, 19.52], [3.6, 8.32, 20.03], [3.59, 6.24, 21.9], [1.81, 7.34, 23.53], [0.01, 8.35, 24.24], [3.6, 10.4, 6.82], [1.8, 11.44, 7.4], [1.81, 9.37, 9.17], [0.0, 10.4, 10.96], [1.8, 11.44, 11.51], [3.6, 10.4, 13.17], [1.8, 11.44, 13.73], [1.8, 9.36, 15.51], [3.6, 10.4, 17.29], [1.8, 11.44, 17.85], [3.6, 10.4, 19.51], [1.8, 11.43, 20.03], [1.79, 9.36, 21.84], [3.55, 10.37, 23.48], [1.75, 11.31, 24.34], [1.8, 13.52, 6.82], [3.6, 14.56, 7.4], [0.01, 12.49, 9.17], [1.8, 13.52, 10.96], [0.0, 14.56, 11.51], [1.8, 13.52, 13.17], [0.0, 14.56, 13.73], [0.0, 12.48, 15.51], [1.8, 13.52, 17.29], [0.0, 14.56, 17.85], [1.8, 13.52, 19.53], [3.6, 14.55, 20.04], [0.01, 12.45, 21.91], [1.85, 13.44, 23.53], [0.06, 14.45, 24.37], [3.6, 16.64, 6.82], [1.8, 17.68, 7.4], [1.81, 15.61, 9.17], [0.0, 16.64, 10.96], [1.8, 17.68, 11.51], [3.6, 16.64, 13.17], [1.8, 17.68, 13.73], [1.8, 15.6, 15.51], [3.6, 16.64, 17.29], [1.8, 17.68, 17.85], [3.61, 16.64, 19.55], [1.81, 17.68, 20.06], [1.81, 15.56, 21.94], [3.6, 16.58, 23.55], [1.79, 17.64, 24.36], [2.82, 13.9, 46.85], [2.82, 13.82, 45.18], [2.82, 12.08, 44.88], [1.02, 14.04, 44.59], [2.82, 10.23, 42.66], [1.02, 12.2, 42.4], [1.03, 10.46, 42.09], [1.03, 10.38, 40.42], [2.83, 12.26, 39.74], [2.83, 12.33, 38.07], [2.83, 10.32, 37.76], [1.03, 12.1, 37.49], [2.83, 12.14, 35.58], [1.03, 13.92, 35.31], [1.03, 11.91, 35.0], [1.03, 11.98, 33.32], [2.83, 13.85, 32.66], [2.79, 13.85, 30.99], [2.82, 11.97, 30.7], [0.99, 13.83, 30.34], [2.9, 10.09, 28.43], [1.02, 12.0, 28.14], [1.13, 10.12, 27.86], [1.29, 10.31, 26.14], [2.82, 10.16, 46.85], [2.82, 10.08, 45.18], [2.82, 8.33, 44.88], [1.02, 10.29, 44.59], [2.82, 6.49, 42.66], [1.02, 8.45, 42.4], [1.03, 6.72, 42.09], [1.03, 6.64, 40.42], [2.83, 8.51, 39.74], [2.83, 8.59, 38.07], [2.83, 6.58, 37.76], [1.03, 8.36, 37.49], [2.83, 8.4, 35.58], [1.03, 10.18, 35.31], [1.03, 8.17, 35.0], [1.03, 8.24, 33.32], [2.83, 10.11, 32.66], [2.86, 10.11, 30.99], [2.85, 8.23, 30.7], [1.06, 10.08, 30.3], [2.84, 6.41, 28.44], [1.05, 8.24, 27.87], [1.04, 6.32, 27.91], [1.09, 6.1, 26.19], [2.82, 6.41, 46.85], [2.82, 6.33, 45.18], [2.82, 4.59, 44.88], [1.02, 6.55, 44.59], [2.82, 2.75, 42.66], [1.02, 4.71, 42.4], [1.03, 2.97, 42.09], [1.03, 2.9, 40.42], [2.83, 4.77, 39.74], [2.83, 4.85, 38.07], [2.83, 2.83, 37.76], [1.03, 4.61, 37.49], [2.83, 4.65, 35.58], [1.03, 6.44, 35.31], [1.03, 4.42, 35.0], [1.03, 4.49, 33.32], [2.83, 6.36, 32.66], [2.84, 6.36, 30.99], [2.83, 4.49, 30.69], [1.04, 6.38, 30.3], [2.79, 2.61, 28.5], [1.02, 4.47, 28.22], [0.96, 2.6, 27.98], [0.87, 2.61, 26.25], [2.82, 2.67, 46.85], [2.82, 2.59, 45.18], [2.82, 0.84, 44.88], [1.02, 2.8, 44.59], [2.82, 17.72, 42.66], [1.02, 0.97, 42.4], [1.03, 17.95, 42.09], [1.03, 17.87, 40.42], [2.83, 1.02, 39.74], [2.83, 1.1, 38.07], [2.83, 17.81, 37.76], [1.03, 0.87, 37.49], [2.83, 0.91, 35.58], [1.03, 2.69, 35.31], [1.03, 0.68, 35.0], [1.03, 0.75, 33.32], [2.83, 2.62, 32.66], [2.81, 2.62, 30.99], [2.83, 0.74, 30.71], [1.01, 2.61, 30.34], [2.87, 17.6, 28.53], [1.02, 0.75, 28.19], [1.09, 17.59, 27.99], [1.21, 17.61, 26.27], [2.82, 17.64, 46.85], [2.82, 17.57, 45.18], [2.82, 15.82, 44.88], [1.02, 17.78, 44.59], [2.82, 13.98, 42.66], [1.02, 15.94, 42.4], [1.03, 14.2, 42.09], [1.03, 14.13, 40.42], [2.83, 16.0, 39.74], [2.83, 16.08, 38.07], [2.83, 14.06, 37.76], [1.03, 15.84, 37.49], [2.83, 15.88, 35.58], [1.03, 17.67, 35.31], [1.03, 15.65, 35.0], [1.03, 15.72, 33.32], [2.83, 17.6, 32.66], [2.85, 17.6, 30.99], [2.82, 15.72, 30.71], [1.05, 17.59, 30.34], [2.74, 13.86, 28.53], [1.02, 15.73, 28.2], [0.9, 13.86, 27.97], [0.71, 13.94, 26.25]], "largest_force_eV_per_A": 0.17}, "notes_on_the_results": {"warnings": ["The slab of SrMg₂N₂ carries a field, by which its levels are put 0.20 eV higher at the interface than in its middle. The values are less sure for that.", "The joined cell has next to no gap in r²SCAN, so the offsets depend on how the states there are filled."]}, "run_times": ["structure search with the learned potential PET-MAD and D3 (210 atoms): 510 s on 16 vCPUs (AMD EPYC).", "r²SCAN+rVV10 potentials and edges of a bulk crystal in our DFT code, 2 runs (5 to 16 atoms): 6 s each on 16 vCPUs (AMD EPYC).", "HSE06 band edges of a bulk crystal in our DFT code, 2 runs (5 to 16 atoms): 9 to 13 s each on 16 vCPUs (Intel Xeon).", "r²SCAN+rVV10 relaxation of a slab in our DFT code, 3 runs (90 to 210 atoms): 108 to 2,787 s each on 16 vCPUs (AMD EPYC).", "r²SCAN+rVV10 single point of a slab in our DFT code, 3 runs (90 to 210 atoms): 47 to 335 s each on 16 vCPUs (AMD EPYC, Intel Xeon)."]}